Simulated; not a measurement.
{"material": "Pm-3m YAg(100) on Cmc2₁ Mg₂PN₃(100)", "family": "metals on semiconductors and insulators", "design": {"substrate": "Mg2PN3", "film": "YAg", "fit": 1}, "method": "One abrupt interface between two stoichiometric slabs in vacuum, at 0 K, with the film strained to the substrate. Indices are on the axes of each space group's standard setting. Each crystal was relaxed beforehand in r²SCAN+rVV10 in VASP. The learned potential PET-MAD ranked its faces and endings, and with D3 chose the arrangement, and but for magnetic metals and some other magnets set the film's thinning and inner displacements and each slab's far face, which DFT holds as they are. r²SCAN+rVV10 in our DFT code (PAW, 480 eV, dipole correction) relaxed up to 6 Å on each side of the interface, and the same atoms of each slab alone, for up to three pairs of endings. The values are those of the pair with the highest work of separation less the cost of its two cuts, which is the potential's less what the bare slabs gain in DFT. Band edges are those of the unstrained bulk crystals in HSE06, plus any spin–orbit shift from r²SCAN in VASP, lined up by the atoms' potentials in each slab's middle, and followed to the interface along any field there.", "check_against_measurements": {"summary": "The barriers were compared with published measurements on 249 pairs, whatever face was measured and with a pair's two barriers related by its measured gap, and were 0.45 eV off for electrons and 0.53 for holes (root mean square), with the largest misses on wide gaps. Their differences between two substrates under one metal beat predicting none, though for electrons only narrowly without the gaps of over 5 eV, but those between two metals on one substrate didn't: they were 0.44 eV off against 0.38, though 70% of those measured at 0.2 eV or more had the right sign. The works were compared with those of 62 pairs, mostly from liquid drops on ceramics or glass and then raised by 28% (the median by which the solid metals' calculated surface energies exceed their liquids' measured surface tensions), and were 0.76 J/m² too high on average, most of all on nitrides, SiC and diamond, and their differences were worse than predicting none (1.04 against 0.54 J/m²). The dipole is unchecked. Where two metals' barriers were calculated to differ by 0.65 eV or more, the measured difference was typically a third of that, so a ranking of metals is the calculation's, and may not hold in real contacts. The 25 electron barriers that were calculated at 0.6 eV or less, with 1.5 eV or more for holes, were 0.5 eV too low on average. About a fifth of the library was added after this comparison: most of its magnets, ordered alloys and semimetals, every crystal of over 24 atoms, and those with Pr, Nd or a noble gas. Eleven electron barriers with those metals, seven of them Cr's, were then 0.77 eV off, or 0.43 without Cr on BN, which was 2.2 eV too low. Three more were stopped unfinished.", "properties": {"electron barrier": {"bar": "missed, with an error in a change of substrate of 0.63 eV, against a bar of 0.40 and 1.31 for predicting no change", "least_change_taken_as_resolved": "0.65 eV"}, "hole barrier": {"bar": "missed, with an error in a change of substrate of 0.80 eV, against a bar of 0.40 and 1.71 for predicting no change", "least_change_taken_as_resolved": "0.8 eV"}}, "failed": {"a barrier's change between two metals on one substrate": "an error of 0.44 eV, against a bar of 0.40 and 0.38 for predicting no change", "work of separation": "an error in a change of 1.04 J/m², against a bar of 0.45 and 0.54 for predicting no change"}}, "known_limit": "Against measurements of liquid metals on crystals with a gap, this method's works of separation did worse than predicting no change. They are those of ideal, clean faces, and can be many times the measured ones, above all on diamond, SiC and nitrides.", "warnings": ["Nothing tests how far the two crystals would react in time, or whether this interface could be grown. Other faces, endings or oxygen contents can give very different values."], "caution": "Some of these results are doubtful; see the notes after them.", "substrate": {"formula": "Mg2PN3", "space_group": "Cmc2_1", "lattice_lengths_A": [9.699, 5.637, 4.687], "face": "(100)", "cells_in_the_ending": 1, "outer_planes_before_relaxing": "Mg₂N₂, P₂N₂ at 1.6 Å, Mg₂N₂ at 3.1 Å", "on_the_relaxed_bare_face": "each element's outermost atom lies at a depth of 0.0 Å for Mg, 0.1 Å for N and 1.5 Å for P", "hse06_gap_eV": 5.15, "r2scan_rvv10_gap_without_spin_orbit_coupling_eV": 4.32, "spin_orbit_coupling_included": false, "bare_ionisation_energy_eV": 4.45, "bare_electron_affinity_eV": -0.7}, "film": {"formula": "YAg", "space_group": "Pm-3m", "lattice_lengths_A": [3.61, 3.61, 3.61], "face": "(100)", "cells_in_the_ending": 1, "outer_planes_before_relaxing": "Y, Ag at 1.8 Å", "on_the_relaxed_bare_face": "each element's outermost atom lies at a depth of 0.0 Å for Y and 1.6 Å for Ag", "note": "The lattice lengths are the unstrained crystal's, and the bare levels the strained film's.", "bare_work_function_eV": 3.29}, "fit": "8 cells of YAg(100) on 4 of Mg₂PN₃(100), with [001] along [01-1], in 105.7 Å² and 256 atoms; the film is strained by +4.3% and −2.8% in the plane and −0.6% along its normal", "values": {"electron_barrier_eV": 2.26, "hole_barrier_eV": 2.89, "work_of_separation_J_per_m2": 2.18, "shortest_distance_across_A": 2.29, "interface_dipole_eV": 1.73}, "standard_errors": {}, "definitions": {"electron_barrier_eV": "The substrate's conduction edge less the Fermi level.", "hole_barrier_eV": "The Fermi level less the substrate's valence edge.", "work_of_separation_J_per_m2": "The energy to part the interface into two relaxed slabs, with the film still strained.", "shortest_distance_across_A": "The shortest distance between an atom of the substrate and one of the film.", "interface_dipole_eV": "How far joining raises the film's levels against the substrate's, from where a common vacuum level puts them."}, "search": ["the learned potential PET-MAD, with D3's dispersion, relaxed 32 placings of 2 pairs of endings, and has a work of separation of 2.25 J/m² for this one", "Mg₂PN₃ ends, before relaxing and in one cell of its face, in Mg₂N₂, P₂N₂ at 1.6 Å, Mg₂N₂ at 3.1 Å", "YAg ends, before relaxing and in one cell of its face, in Y, Ag at 1.8 Å"], "other_endings": ["in the same DFT with YAg ending in Ag, Y at 1.8 Å, which ranks 1.00 J/m² behind: electron barrier 3.42 eV, hole barrier 1.73 eV, dipole +1.32 eV and work of separation 1.18 J/m², with a bare work function of 4.03 eV for YAg and Ag–N nearest across (its joined cell's furthest atom, of Ag, moved 0.78 Å)"], "bonding": "shortest distance across 2.29 Å (Y–N, the film's atom first); contacts within 1.17 times their covalent radii and 0.7 Å of both atoms' shortest: Y–N 7.6 per nm² at 2.29–2.40 Å, Y–Mg 2.8 per nm² at 3.02–3.09 Å, Ag–Mg 0.9 per nm² at 3.25 Å", "structure": {"cell_A": [[4.687, 5.637, 0.0], [-9.373, 11.274, 0.0], [0.0, 0.0, 46.08]], "symbols": "Mg Mg N N P P N N N N Mg Mg Mg Mg N N P P N N N N Mg Mg Mg Mg N N P P N N N N Mg Mg Mg Mg N N P P N N N N Mg Mg Mg Mg N N P P N N N N Mg Mg Mg Mg N N P P N N N N Mg Mg Mg Mg N N P P N N N N Mg Mg Mg Mg N N P P N N N N Mg Mg Mg Mg N N P P N N N N Mg Mg Mg Mg N N P P N N N N Mg Mg Mg Mg N N P P N N N N Mg Mg Mg Mg N N P P N N N N Mg Mg Mg Mg N N P P N N N N Mg Mg Mg Mg N N P P N N N N Mg Mg Mg Mg N N P P N N N N Mg Mg Mg Mg N N P P N N N N Mg Mg Ag Y Ag Y Ag Y Ag Y Ag Y Ag Y Ag Y Ag Y Ag Y Ag Y Ag Y Ag Y Ag Y Ag Y Ag Y Ag Y Ag Y Ag Y Ag Y Ag Y Ag Y Ag Y Ag Y Ag Y Ag Y Ag Y Ag Y Ag Y Ag Y Ag Y Ag Y Ag Y", "substrate_atoms": 192, "positions_from_the_learned_potential_A": [[-2.31, 7.53, 6.91], [0.04, 9.38, 6.91], [-0.22, 7.37, 7.01], [-2.56, 9.55, 7.01], [-2.24, 10.34, 8.38], [-4.58, 6.57, 8.38], [-0.57, 10.66, 8.4], [-2.92, 6.25, 8.4], [-2.58, 9.56, 9.77], [-0.23, 7.35, 9.77], [-0.01, 9.4, 9.99], [-2.35, 7.51, 10.0], [-2.35, 10.34, 11.67], [-0.01, 6.57, 11.67], [-0.24, 10.16, 11.89], [-2.58, 6.75, 11.89], [-2.24, 7.54, 13.25], [-4.59, 9.37, 13.25], [-0.58, 7.84, 13.25], [-2.92, 9.08, 13.25], [-2.58, 6.75, 14.62], [-0.24, 10.16, 14.62], [-0.01, 6.57, 14.84], [-2.35, 10.34, 14.84], [-2.35, 7.52, 16.52], [-0.01, 9.39, 16.52], [-0.24, 7.35, 16.74], [-2.58, 9.56, 16.74], [-2.24, 10.36, 18.1], [-4.59, 6.55, 18.1], [-0.58, 10.65, 18.1], [-2.92, 6.26, 18.1], [-2.58, 9.56, 19.47], [-0.24, 7.35, 19.47], [-0.01, 9.39, 19.67], [-2.35, 7.51, 19.68], [-2.36, 10.31, 21.37], [0.01, 6.58, 21.35], [-0.26, 10.14, 21.59], [-2.6, 6.71, 21.59], [-2.27, 7.5, 22.95], [-4.61, 9.31, 22.94], [-0.6, 7.8, 22.95], [-2.94, 9.03, 22.93], [-2.62, 6.73, 24.34], [-0.28, 10.1, 24.34], [0.01, 6.61, 24.54], [-2.46, 10.2, 24.59], [-2.31, 13.17, 6.91], [-4.65, 9.38, 6.91], [-4.9, 7.37, 7.01], [-7.24, 9.55, 7.01], [-6.93, 10.34, 8.38], [-4.58, 12.21, 8.38], [-5.26, 10.66, 8.4], [-2.92, 11.89, 8.4], [-7.26, 9.56, 9.77], [-4.92, 7.35, 9.77], [-4.7, 9.4, 9.99], [-2.35, 13.15, 10.0], [-7.04, 10.34, 11.67], [-4.69, 6.57, 11.67], [-4.92, 10.16, 11.89], [-2.58, 12.38, 11.89], [-2.24, 13.18, 13.25], [-4.59, 15.01, 13.25], [-5.27, 7.84, 13.25], [-2.92, 14.71, 13.25], [-2.58, 12.38, 14.62], [-4.92, 10.16, 14.62], [-4.69, 6.57, 14.84], [-7.04, 10.34, 14.84], [-2.35, 13.16, 16.52], [-4.69, 9.39, 16.52], [-4.92, 7.35, 16.74], [-7.27, 9.56, 16.74], [-6.93, 10.36, 18.1], [-4.59, 12.19, 18.1], [-5.27, 10.65, 18.1], [-2.92, 11.89, 18.1], [-7.27, 9.56, 19.47], [-4.92, 7.35, 19.47], [-4.69, 9.39, 19.67], [-2.35, 13.15, 19.68], [-7.03, 10.35, 21.33], [-4.69, 6.54, 21.34], [-4.94, 10.16, 21.6], [-2.6, 12.34, 21.57], [-2.25, 13.14, 22.93], [-4.53, 15.05, 22.92], [-5.28, 7.78, 22.92], [-2.89, 14.69, 22.89], [-2.59, 12.34, 24.32], [-4.94, 10.08, 24.34], [-4.84, 6.56, 24.57], [-7.07, 10.35, 24.43], [-6.99, 13.17, 6.91], [-4.65, 15.02, 6.91], [-4.9, 13.0, 7.01], [2.13, 3.91, 7.01], [2.45, 4.71, 8.38], [0.1, 0.93, 8.38], [4.11, 5.02, 8.4], [-7.6, 11.89, 8.4], [2.11, 3.92, 9.77], [-4.92, 12.99, 9.77], [-4.7, 15.04, 9.99], [-7.04, 13.15, 10.0], [2.34, 4.7, 11.67], [-4.69, 12.21, 11.67], [-4.92, 15.8, 11.89], [-7.27, 12.38, 11.89], [-6.93, 13.18, 13.25], [0.1, 3.73, 13.25], [-5.27, 13.47, 13.25], [1.76, 3.44, 13.25], [-7.27, 12.38, 14.62], [-4.92, 15.8, 14.62], [-4.69, 12.21, 14.84], [2.34, 4.7, 14.84], [-7.04, 13.16, 16.52], [-4.69, 15.03, 16.52], [-4.92, 12.98, 16.74], [2.11, 3.93, 16.74], [2.44, 4.72, 18.1], [0.1, 0.91, 18.1], [4.11, 5.02, 18.1], [-7.61, 11.89, 18.1], [2.11, 3.93, 19.47], [-4.92, 12.98, 19.47], [-4.69, 15.03, 19.67], [-7.03, 13.16, 19.67], [2.37, 4.72, 21.34], [-4.69, 12.21, 21.33], [-4.89, 15.85, 21.58], [-7.25, 12.4, 21.6], [-6.88, 13.24, 22.93], [0.13, 3.77, 22.95], [-5.23, 13.53, 22.9], [1.8, 3.49, 22.95], [-7.12, 12.46, 24.34], [-4.76, 15.89, 24.32], [-4.74, 12.17, 24.41], [2.48, 4.7, 24.55], [2.38, 7.53, 6.91], [0.04, 3.74, 6.91], [-0.22, 1.73, 7.01], [-2.56, 3.91, 7.01], [-2.24, 4.71, 8.38], [0.1, 6.57, 8.38], [-0.57, 5.02, 8.4], [1.77, 6.25, 8.4], [-2.58, 3.92, 9.77], [-0.23, 1.71, 9.77], [-0.01, 3.76, 9.99], [2.33, 7.51, 10.0], [-2.35, 4.7, 11.67], [-0.01, 0.94, 11.67], [-0.24, 4.53, 11.89], [2.11, 6.75, 11.89], [2.44, 7.54, 13.25], [0.1, 9.37, 13.25], [-0.58, 2.2, 13.25], [1.76, 9.08, 13.25], [2.11, 6.75, 14.62], [-0.24, 4.53, 14.62], [-0.01, 0.94, 14.84], [-2.35, 4.7, 14.84], [2.34, 7.52, 16.52], [-0.01, 3.75, 16.52], [-0.24, 1.71, 16.74], [-2.58, 3.93, 16.74], [-2.24, 4.72, 18.1], [0.1, 6.55, 18.1], [-0.58, 5.02, 18.1], [1.76, 6.26, 18.1], [-2.58, 3.93, 19.47], [-0.24, 1.71, 19.47], [-0.0, 3.76, 19.68], [2.34, 7.52, 19.67], [-2.34, 4.68, 21.36], [0.01, 0.97, 21.36], [-0.23, 4.56, 21.6], [2.12, 6.75, 21.6], [2.47, 7.56, 22.95], [0.08, 9.34, 22.95], [-0.55, 2.23, 22.94], [1.75, 9.07, 22.95], [2.16, 6.78, 24.35], [-0.21, 4.53, 24.35], [0.11, 1.11, 24.56], [-2.34, 4.64, 24.54], [2.4, 4.74, 39.17], [-6.68, 13.54, 37.48], [2.41, 4.74, 35.66], [-6.68, 13.54, 33.89], [2.4, 4.74, 32.1], [-6.81, 13.5, 30.32], [2.43, 4.71, 28.4], [-6.77, 13.01, 26.61], [0.06, 1.92, 39.17], [-4.33, 16.36, 37.48], [0.06, 1.92, 35.66], [-4.33, 16.36, 33.89], [0.06, 1.92, 32.1], [-4.45, 16.34, 30.4], [0.11, 1.53, 28.24], [-4.49, 15.72, 26.69], [-2.87, 4.03, 39.17], [2.11, 7.2, 37.48], [-2.86, 4.03, 35.66], [2.11, 7.2, 33.89], [-2.87, 4.03, 32.1], [2.14, 7.26, 30.24], [-2.47, 4.41, 28.27], [2.3, 7.18, 26.6], [-0.53, 6.85, 39.17], [-0.23, 4.38, 37.48], [-0.52, 6.85, 35.66], [-0.23, 4.38, 33.89], [-0.53, 6.85, 32.1], [-0.19, 4.38, 30.28], [-0.17, 6.75, 28.31], [0.0, 4.17, 26.62], [-1.11, 11.78, 39.17], [-0.82, 9.31, 37.48], [-1.11, 11.78, 35.66], [-0.82, 9.32, 33.89], [-1.11, 11.78, 32.1], [-0.6, 9.54, 30.16], [-4.99, 6.45, 28.09], [-0.08, 9.57, 26.54], [-3.46, 8.96, 39.17], [-3.16, 6.49, 37.48], [-3.45, 8.97, 35.66], [-3.16, 6.5, 33.89], [-3.45, 8.96, 32.1], [-2.92, 6.71, 30.24], [-2.56, 9.86, 27.87], [-2.54, 7.08, 26.61], [-4.04, 13.9, 39.17], [-3.75, 11.43, 37.48], [-4.04, 13.9, 35.66], [-3.75, 11.43, 33.89], [-4.04, 13.9, 32.1], [-3.84, 11.24, 30.2], [-4.29, 13.85, 28.9], [-2.75, 12.65, 26.66], [-6.38, 11.08, 39.17], [-6.09, 8.61, 37.48], [-6.38, 11.08, 35.66], [-6.09, 8.61, 33.89], [-6.38, 11.08, 32.1], [-6.13, 8.41, 30.2], [-6.71, 10.97, 28.76], [-5.1, 9.61, 26.64]], "relaxed_positions_A": [[-2.31, 7.53, 6.91], [0.04, 9.38, 6.91], [-0.22, 7.37, 7.01], [-2.56, 9.55, 7.01], [-2.24, 10.34, 8.38], [-4.58, 6.57, 8.38], [-0.57, 10.66, 8.4], [-2.92, 6.25, 8.4], [-2.58, 9.56, 9.77], [-0.23, 7.35, 9.77], [-0.01, 9.4, 9.99], [-2.35, 7.51, 10.0], [-2.35, 10.34, 11.67], [-0.01, 6.57, 11.67], [-0.24, 10.16, 11.89], [-2.58, 6.75, 11.89], [-2.24, 7.54, 13.25], [-4.59, 9.37, 13.25], [-0.58, 7.84, 13.25], [-2.92, 9.08, 13.25], [-2.58, 6.75, 14.62], [-0.24, 10.16, 14.62], [-0.01, 6.57, 14.84], [-2.35, 10.34, 14.84], [-2.35, 7.52, 16.52], [-0.01, 9.39, 16.52], [-0.24, 7.35, 16.74], [-2.58, 9.56, 16.74], [-2.24, 10.36, 18.1], [-4.59, 6.55, 18.1], [-0.58, 10.65, 18.1], [-2.92, 6.26, 18.1], [-2.58, 9.56, 19.47], [-0.24, 7.35, 19.47], [-0.02, 9.39, 19.69], [-2.36, 7.51, 19.7], [-2.37, 10.32, 21.39], [-0.0, 6.58, 21.38], [-0.26, 10.14, 21.6], [-2.6, 6.72, 21.6], [-2.27, 7.51, 22.97], [-4.6, 9.33, 22.95], [-0.6, 7.8, 22.95], [-2.94, 9.05, 22.95], [-2.61, 6.73, 24.36], [-0.28, 10.1, 24.35], [-0.03, 6.61, 24.58], [-2.49, 10.22, 24.62], [-2.31, 13.17, 6.91], [-4.65, 9.38, 6.91], [-4.9, 7.37, 7.01], [-7.24, 9.55, 7.01], [-6.93, 10.34, 8.38], [-4.58, 12.21, 8.38], [-5.26, 10.66, 8.4], [-2.92, 11.89, 8.4], [-7.26, 9.56, 9.77], [-4.92, 7.35, 9.77], [-4.7, 9.4, 9.99], [-2.35, 13.15, 10.0], [-7.04, 10.34, 11.67], [-4.69, 6.57, 11.67], [-4.92, 10.16, 11.89], [-2.58, 12.38, 11.89], [-2.24, 13.18, 13.25], [-4.59, 15.01, 13.25], [-5.27, 7.84, 13.25], [-2.92, 14.71, 13.25], [-2.58, 12.38, 14.62], [-4.92, 10.16, 14.62], [-4.69, 6.57, 14.84], [-7.04, 10.34, 14.84], [-2.35, 13.16, 16.52], [-4.69, 9.39, 16.52], [-4.92, 7.35, 16.74], [-7.27, 9.56, 16.74], [-6.93, 10.36, 18.1], [-4.59, 12.19, 18.1], [-5.27, 10.65, 18.1], [-2.92, 11.89, 18.1], [-7.27, 9.56, 19.47], [-4.92, 7.35, 19.47], [-4.7, 9.39, 19.69], [-2.35, 13.15, 19.69], [-7.03, 10.35, 21.35], [-4.7, 6.55, 21.37], [-4.93, 10.16, 21.6], [-2.59, 12.36, 21.58], [-2.25, 13.15, 22.94], [-4.54, 15.05, 22.94], [-5.28, 7.8, 22.93], [-2.9, 14.7, 22.9], [-2.58, 12.35, 24.33], [-4.93, 10.11, 24.34], [-4.86, 6.56, 24.59], [-7.08, 10.35, 24.47], [-6.99, 13.17, 6.91], [-4.65, 15.02, 6.91], [-4.9, 13.0, 7.01], [2.13, 3.91, 7.01], [2.45, 4.71, 8.38], [0.1, 0.93, 8.38], [4.11, 5.02, 8.4], [-7.6, 11.89, 8.4], [2.11, 3.92, 9.77], [-4.92, 12.99, 9.77], [-4.7, 15.04, 9.99], [-7.04, 13.15, 10.0], [2.34, 4.7, 11.67], [-4.69, 12.21, 11.67], [-4.92, 15.8, 11.89], [-7.27, 12.38, 11.89], [-6.93, 13.18, 13.25], [0.1, 3.73, 13.25], [-5.27, 13.47, 13.25], [1.76, 3.44, 13.25], [-7.27, 12.38, 14.62], [-4.92, 15.8, 14.62], [-4.69, 12.21, 14.84], [2.34, 4.7, 14.84], [-7.04, 13.16, 16.52], [-4.69, 15.03, 16.52], [-4.92, 12.98, 16.74], [2.11, 3.93, 16.74], [2.44, 4.72, 18.1], [0.1, 0.91, 18.1], [4.11, 5.02, 18.1], [-7.61, 11.89, 18.1], [2.11, 3.93, 19.47], [-4.92, 12.98, 19.47], [-4.69, 15.03, 19.69], [-7.04, 13.16, 19.69], [2.36, 4.72, 21.36], [-4.69, 12.21, 21.36], [-4.9, 15.84, 21.58], [-7.26, 12.4, 21.61], [-6.89, 13.23, 22.95], [0.12, 3.76, 22.97], [-5.24, 13.53, 22.9], [1.79, 3.49, 22.95], [-7.15, 12.47, 24.36], [-4.79, 15.88, 24.32], [-4.74, 12.21, 24.46], [2.43, 4.69, 24.57], [2.38, 7.53, 6.91], [0.04, 3.74, 6.91], [-0.22, 1.73, 7.01], [-2.56, 3.91, 7.01], [-2.24, 4.71, 8.38], [0.1, 6.57, 8.38], [-0.57, 5.02, 8.4], [1.77, 6.25, 8.4], [-2.58, 3.92, 9.77], [-0.23, 1.71, 9.77], [-0.01, 3.76, 9.99], [2.33, 7.51, 10.0], [-2.35, 4.7, 11.67], [-0.01, 0.94, 11.67], [-0.24, 4.53, 11.89], [2.11, 6.75, 11.89], [2.44, 7.54, 13.25], [0.1, 9.37, 13.25], [-0.58, 2.2, 13.25], [1.76, 9.08, 13.25], [2.11, 6.75, 14.62], [-0.24, 4.53, 14.62], [-0.01, 0.94, 14.84], [-2.35, 4.7, 14.84], [2.34, 7.52, 16.52], [-0.01, 3.75, 16.52], [-0.24, 1.71, 16.74], [-2.58, 3.93, 16.74], [-2.24, 4.72, 18.1], [0.1, 6.55, 18.1], [-0.58, 5.02, 18.1], [1.76, 6.26, 18.1], [-2.58, 3.93, 19.47], [-0.24, 1.71, 19.47], [-0.01, 3.76, 19.7], [2.33, 7.52, 19.7], [-2.35, 4.69, 21.38], [-0.0, 0.96, 21.38], [-0.24, 4.55, 21.61], [2.12, 6.75, 21.61], [2.46, 7.55, 22.98], [0.08, 9.34, 22.96], [-0.56, 2.23, 22.96], [1.75, 9.08, 22.96], [2.15, 6.78, 24.37], [-0.21, 4.52, 24.37], [0.08, 1.11, 24.6], [-2.36, 4.64, 24.58], [2.39, 4.7, 39.11], [-6.69, 13.51, 37.41], [2.4, 4.71, 35.6], [-6.69, 13.51, 33.83], [2.39, 4.7, 32.03], [-6.85, 13.45, 30.25], [2.42, 4.69, 28.4], [-6.76, 13.03, 26.65], [0.05, 1.89, 39.11], [-4.34, 16.33, 37.41], [0.06, 1.89, 35.6], [-4.34, 16.33, 33.83], [0.05, 1.89, 32.03], [-4.48, 16.31, 30.38], [0.11, 1.47, 28.2], [-4.51, 15.7, 26.7], [-2.88, 4.0, 39.11], [2.1, 7.17, 37.41], [-2.87, 4.0, 35.6], [2.1, 7.17, 33.83], [-2.88, 4.0, 32.03], [2.13, 7.25, 30.18], [-2.52, 4.45, 28.23], [2.27, 7.18, 26.69], [-0.54, 6.82, 39.11], [-0.24, 4.35, 37.41], [-0.53, 6.82, 35.6], [-0.24, 4.35, 33.83], [-0.53, 6.82, 32.03], [-0.22, 4.34, 30.22], [-0.22, 6.71, 28.31], [-0.02, 4.15, 26.69], [-1.12, 11.75, 39.11], [-0.83, 9.28, 37.41], [-1.12, 11.75, 35.6], [-0.83, 9.28, 33.83], [-1.12, 11.75, 32.03], [-0.56, 9.5, 30.1], [-5.04, 6.4, 28.1], [-0.11, 9.54, 26.57], [-3.47, 8.93, 39.11], [-3.17, 6.46, 37.41], [-3.46, 8.93, 35.6], [-3.17, 6.47, 33.83], [-3.46, 8.93, 32.03], [-2.91, 6.73, 30.19], [-2.56, 9.91, 27.85], [-2.59, 7.09, 26.67], [-4.05, 13.86, 39.11], [-3.76, 11.4, 37.41], [-4.05, 13.87, 35.6], [-3.76, 11.4, 33.83], [-4.05, 13.86, 32.03], [-3.81, 11.24, 30.21], [-4.26, 13.84, 28.95], [-2.76, 12.72, 26.67], [-6.39, 11.05, 39.11], [-6.1, 8.58, 37.41], [-6.39, 11.05, 35.6], [-6.1, 8.58, 33.83], [-6.39, 11.05, 32.03], [-6.1, 8.41, 30.2], [-6.81, 10.89, 28.7], [-5.09, 9.65, 26.67]], "largest_force_eV_per_A": 0.033}, "notes_on_the_results": {"warnings": ["The joined cell has rearranged, moving an atom of Y in YAg by 1.7 Å, and another search could end elsewhere."]}, "run_times": ["structure search with the learned potential PET-MAD and D3 (256 atoms): 721 s on 16 vCPUs (AMD EPYC).", "r²SCAN+rVV10 potentials and edges of a bulk crystal in our DFT code (12 atoms): 14 s on 16 vCPUs (Intel Xeon).", "HSE06 band edges of a bulk crystal in our DFT code (12 atoms): 14 s on 16 vCPUs (AMD EPYC).", "r²SCAN+rVV10 relaxation of a slab in our DFT code, 5 runs (64 to 256 atoms): 83 to 1,664 s each on 16 vCPUs (Intel Xeon).", "r²SCAN+rVV10 single point of a slab in our DFT code, 5 runs (64 to 256 atoms): 37 to 1,220 s each on 16 vCPUs (AMD EPYC, Intel Xeon)."]}